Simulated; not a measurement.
{"material": "F-43m GaP(110) on R-3m RbNdSe₂(10-14)", "family": "junctions of semiconductors and insulators", "design": {"substrate": "RbNdSe2", "film": "GaP", "fit": 1}, "method": "One abrupt interface between two stoichiometric slabs in vacuum, at 0 K, with the film strained to the substrate. Indices are on the axes of each space group's standard setting. Each crystal was relaxed beforehand in r²SCAN+rVV10 in VASP. The learned potential PET-MAD ranked its faces and endings, and with D3 chose the arrangement, and but for magnetic metals and some other magnets set the film's thinning and inner displacements and each slab's far face, which DFT holds as they are. r²SCAN+rVV10 in our DFT code (PAW, 480 eV, dipole correction) relaxed up to 6 Å on each side of the interface, and the same atoms of each slab alone, for up to three pairs of endings. The values are those of the pair with the highest work of separation less the cost of its two cuts, which is the potential's less what the bare slabs gain in DFT. Band edges are those of the unstrained bulk crystals in HSE06, plus any spin–orbit shift from r²SCAN in VASP, lined up by the atoms' potentials in each slab's middle, and followed to the interface along any field there.", "check_against_measurements": {"summary": "The valence offsets were compared with published measurements on 103 pairs, whatever face was measured, and the conduction offsets on 40, many of them derived from measured gaps. They were 0.91 and 0.93 eV off (root mean square). Half of the valence offsets were within 0.38 eV, but 19 missed by over 1 eV, and the worst by 3.9 eV. Sorted afterwards, those with a face that is said to be made neutral by a partly filled plane, or with a warning of a field, did no better than predicting no change, and those with a gap of over 6 eV were about 1.2 eV off. The work and the dipole are unchecked. About a fifth of the library was added after this comparison: most of its magnets, ordered alloys and semimetals, every crystal of over 24 atoms, and those with Pr, Nd or a noble gas.", "properties": {"valence offset": {"bar": "missed, with a mean error in a change of 0.92 eV, against a bar of 0.35 and 1.76 for predicting no change", "least_change_taken_as_resolved": "0.95 eV"}, "conduction offset": {"bar": "missed, with a mean error in a change of 0.70 eV, against a bar of 0.35 and 1.42 for predicting no change", "least_change_taken_as_resolved": "0.95 eV"}}}, "known_limit": "Our DFT code often warns that a k-mesh, which is shifted off Γ, lacks the crystal's symmetry. For 107 bulk crystals with that warning, the HSE06 gaps were within 0.1 eV of VASP's. Its effect on the slabs is untested.", "warnings": ["The 4f electrons of Nd are held in the core, as for a trivalent atom, by pslibrary's PAW files with an added f projector that was set by agreement with VASP.", "In real RbNdSe₂, 4f levels can lie inside this gap, which may then be narrower, and neither code has them.", "Nothing tests how far the two crystals would react in time, or whether this interface could be grown. Other faces, endings or oxygen contents can give very different values."], "substrate": {"formula": "RbNdSe2", "space_group": "R-3m", "lattice_lengths_A": [4.344, 4.344, 23.773], "face": "(10-14)", "cells_in_the_ending": 1, "outer_planes_before_relaxing": "RbNdSe, Se at 0.4 Å", "on_the_relaxed_bare_face": "each element's outermost atom lies at a depth of 0.0 Å for Rb, 0.0 Å for Se and 0.4 Å for Nd", "hse06_gap_eV": 2.51, "r2scan_rvv10_gap_without_spin_orbit_coupling_eV": 2.18, "spin_orbit_coupling_included": true, "bare_ionisation_energy_eV": 4.92, "bare_electron_affinity_eV": 2.41}, "film": {"formula": "GaP", "space_group": "F-43m", "lattice_lengths_A": [5.434, 5.434, 5.434], "face": "(110)", "cells_in_the_ending": 1, "outer_planes_before_relaxing": "GaP, GaP at 1.9 Å", "on_the_relaxed_bare_face": "each element's outermost atom lies at a depth of 0.0 Å for P and 0.6 Å for Ga", "note": "The lattice lengths are the unstrained crystal's, and the bare levels the strained film's.", "hse06_gap_eV": 2.21, "r2scan_rvv10_gap_without_spin_orbit_coupling_eV": 1.79, "spin_orbit_coupling_included": true, "bare_ionisation_energy_eV": 5.7, "bare_electron_affinity_eV": 3.49}, "fit": "6 cells of GaP(110) on 3 of RbNdSe₂(10-14), with [1-1-1] along [20-2-1], in 122.2 Å² and 192 atoms; the film is strained by −0.4% and −2.1% in the plane and +0.9% along its normal", "values": {"valence_offset_eV": 0.29, "conduction_offset_eV": -0.01, "work_of_separation_J_per_m2": 0.36, "shortest_distance_across_A": 2.56, "interface_dipole_eV": 1.07, "alignment": "between types I and II, as the two conduction edges are nearly level"}, "standard_errors": {}, "definitions": {"valence_offset_eV": "The film's valence edge less the substrate's.", "conduction_offset_eV": "The film's conduction edge less the substrate's.", "work_of_separation_J_per_m2": "The energy to part the interface into two relaxed slabs, with the film still strained.", "shortest_distance_across_A": "The shortest distance between an atom of the substrate and one of the film.", "interface_dipole_eV": "How far joining raises the film's levels against the substrate's, from where a common vacuum level puts them."}, "search": ["the learned potential PET-MAD, with D3's dispersion, relaxed 32 placings, and has a work of separation of 0.40 J/m² for this one", "RbNdSe₂ ends, before relaxing and in one cell of its face, in RbNdSe, Se at 0.4 Å", "GaP ends, before relaxing and in one cell of its face, in GaP, GaP at 1.9 Å", "the potential has no spin, and was given La in place of Nd"], "other_endings": [], "bonding": "shortest distance across 2.56 Å (Ga–Se, the film's atom first); contacts within 1.17 times their covalent radii and 0.7 Å of both atoms' shortest: Ga–Se 1.6 per nm² at 2.56–2.62 Å, P–Nd 2.5 per nm² at 3.19–3.48 Å, P–Rb 2.5 per nm² at 3.25–3.69 Å, Ga–Nd 0.8 per nm² at 3.63 Å, Ga–Rb 1.6 per nm² at 3.68–3.69 Å", "structure": {"cell_A": [[0.0, 9.378, 0.0], [-13.032, 0.0, 0.0], [0.0, 0.0, 50.4]], "symbols": "Se Rb Nd Se Se Rb Nd Se Se Rb Nd Se Se Rb Nd Se Se Rb Nd Se Se Rb Nd Se Se Rb Nd Se Se Rb Nd Se Se Rb Nd Se Se Rb Nd Se Se Rb Nd Se Se Rb Nd Se Se Rb Nd Se Se Rb Nd Se Se Rb Nd Se Se Rb Nd Se Se Rb Nd Se Se Rb Nd Se Ga P Ga P Ga P Ga P Ga P Ga P Ga P Ga P Ga P Ga P Ga P Ga P Ga P Ga P Ga P Ga P Ga P Ga P Ga P Ga P Ga P Ga P Ga P Ga P Ga P Ga P Ga P Ga P Ga P Ga P Ga P Ga P Ga P Ga P Ga P Ga P Ga P Ga P Ga P Ga P Ga P Ga P Ga P Ga P Ga P Ga P Ga P Ga P Ga P Ga P Ga P Ga P Ga P Ga P Ga P Ga P Ga P Ga P Ga P Ga P", "substrate_atoms": 72, "positions_from_the_learned_potential_A": [[-4.34, 1.82, 6.67], [-6.51, 8.51, 6.71], [-6.52, 3.74, 7.05], [-4.34, 5.84, 7.05], [-6.52, 3.88, 9.96], [-4.34, 1.23, 10.07], [-4.35, 5.98, 10.05], [-6.52, 8.02, 10.25], [-4.34, 6.0, 13.11], [-6.52, 3.34, 13.31], [-6.52, 8.03, 13.31], [-4.34, 0.69, 13.51], [-6.52, 8.01, 16.29], [-4.34, 5.35, 16.49], [-4.34, 0.67, 16.49], [-6.52, 2.7, 16.69], [-4.33, 0.66, 19.47], [-6.54, 7.37, 19.5], [-6.51, 2.71, 19.7], [-4.32, 4.79, 19.86], [-6.4, 2.67, 22.67], [-8.63, 0.1, 22.91], [-8.53, 4.7, 23.0], [-6.55, 6.81, 22.61], [-13.03, 1.82, 6.67], [-2.17, 8.51, 6.71], [-2.17, 3.74, 7.05], [-0.0, 5.84, 7.05], [-2.17, 3.88, 9.96], [-13.03, 1.23, 10.07], [-0.0, 5.98, 10.05], [-2.17, 8.02, 10.25], [0.0, 6.0, 13.11], [-2.17, 3.34, 13.31], [-2.17, 8.03, 13.31], [-0.0, 0.69, 13.51], [-2.17, 8.01, 16.29], [0.0, 5.35, 16.49], [-0.0, 0.67, 16.49], [-2.17, 2.7, 16.69], [-13.02, 0.64, 19.56], [-2.18, 7.45, 19.82], [-2.13, 2.74, 19.73], [-0.0, 4.86, 20.12], [-2.23, 2.74, 22.62], [-4.37, 0.05, 22.81], [-4.44, 4.85, 22.84], [-2.34, 6.72, 23.79], [-8.68, 1.82, 6.67], [-10.85, 8.51, 6.71], [-10.86, 3.74, 7.05], [-8.69, 5.84, 7.05], [-10.86, 3.88, 9.96], [-8.69, 1.23, 10.07], [-8.69, 5.98, 10.05], [-10.86, 8.02, 10.25], [-8.69, 6.0, 13.11], [-10.86, 3.34, 13.31], [-10.86, 8.03, 13.31], [-8.69, 0.69, 13.51], [-10.86, 8.01, 16.29], [-8.69, 5.35, 16.49], [-8.69, 0.67, 16.49], [-10.86, 2.7, 16.69], [-8.7, 0.67, 19.51], [-10.8, 7.41, 19.88], [-10.89, 2.73, 19.81], [-8.71, 4.72, 19.95], [-10.89, 2.76, 22.82], [-12.94, 0.11, 23.46], [-0.07, 4.71, 23.22], [-10.6, 6.72, 23.38], [-11.45, 0.78, 43.12], [-11.29, 3.0, 43.73], [-12.22, 3.69, 41.65], [-10.07, 9.16, 41.55], [-11.15, 0.57, 39.61], [-11.17, 2.92, 39.66], [-12.23, 3.68, 37.7], [-10.07, 9.15, 37.7], [-11.14, 0.55, 35.77], [-11.16, 2.9, 35.77], [-12.23, 3.68, 33.83], [-10.07, 9.15, 33.83], [-11.14, 0.55, 31.89], [-11.16, 2.9, 31.89], [-12.24, 3.71, 30.02], [-10.06, 9.13, 29.97], [-11.13, 0.52, 28.03], [-11.1, 2.86, 28.15], [-12.46, 3.83, 26.64], [-10.26, 9.33, 25.93], [-4.93, 0.78, 43.12], [-4.78, 3.0, 43.73], [-5.71, 3.69, 41.65], [-3.56, 9.16, 41.55], [-4.63, 0.57, 39.61], [-4.66, 2.92, 39.66], [-5.71, 3.68, 37.7], [-3.56, 9.15, 37.7], [-4.62, 0.55, 35.77], [-4.64, 2.9, 35.77], [-5.71, 3.68, 33.83], [-3.56, 9.15, 33.83], [-4.62, 0.55, 31.89], [-4.64, 2.9, 31.89], [-5.71, 3.71, 29.99], [-3.57, 9.14, 29.97], [-4.63, 0.52, 28.03], [-4.61, 2.86, 28.09], [-5.94, 3.86, 26.53], [-3.7, 9.28, 25.99], [-0.59, 7.04, 43.12], [-0.44, 9.25, 43.73], [-1.36, 0.56, 41.65], [-12.24, 6.03, 41.55], [-0.29, 6.82, 39.61], [-0.32, 9.17, 39.66], [-1.37, 0.55, 37.7], [-12.24, 6.02, 37.7], [-0.28, 6.81, 35.77], [-0.3, 9.15, 35.77], [-1.37, 0.55, 33.83], [-12.24, 6.02, 33.83], [-0.28, 6.81, 31.89], [-0.3, 9.15, 31.89], [-1.38, 0.57, 29.99], [-12.23, 6.04, 29.96], [-0.34, 6.77, 28.05], [-0.3, 9.13, 28.06], [-1.7, 0.79, 26.56], [-12.45, 6.02, 26.04], [-7.1, 7.04, 43.12], [-6.95, 9.25, 43.73], [-7.88, 0.56, 41.65], [-5.73, 6.03, 41.55], [-6.81, 6.82, 39.61], [-6.83, 9.17, 39.66], [-7.88, 0.55, 37.7], [-5.73, 6.02, 37.7], [-6.8, 6.81, 35.77], [-6.81, 9.15, 35.77], [-7.88, 0.55, 33.83], [-5.73, 6.02, 33.83], [-6.8, 6.81, 31.89], [-6.81, 9.15, 31.89], [-7.88, 0.56, 29.97], [-5.77, 6.04, 29.92], [-6.78, 6.75, 27.88], [-6.82, 9.12, 28.02], [-8.22, 0.79, 26.52], [-5.75, 6.02, 25.86], [-2.76, 3.91, 43.12], [-2.61, 6.13, 43.73], [-3.53, 6.81, 41.65], [-1.38, 2.9, 41.55], [-2.46, 3.7, 39.61], [-2.49, 6.04, 39.66], [-3.54, 6.81, 37.7], [-1.38, 2.9, 37.7], [-2.45, 3.68, 35.77], [-2.47, 6.02, 35.77], [-3.54, 6.81, 33.83], [-1.38, 2.9, 33.83], [-2.45, 3.68, 31.89], [-2.47, 6.02, 31.89], [-3.57, 6.8, 29.95], [-1.39, 2.91, 29.95], [-2.44, 3.73, 27.99], [-2.53, 6.05, 27.98], [-3.56, 6.94, 26.03], [-1.43, 2.99, 25.93], [-9.27, 3.91, 43.12], [-9.12, 6.13, 43.73], [-10.05, 6.81, 41.65], [-7.9, 2.9, 41.55], [-8.98, 3.7, 39.61], [-9.0, 6.04, 39.66], [-10.05, 6.81, 37.7], [-7.9, 2.9, 37.7], [-8.97, 3.68, 35.77], [-8.99, 6.02, 35.77], [-10.05, 6.81, 33.83], [-7.9, 2.9, 33.83], [-8.97, 3.68, 31.89], [-8.99, 6.02, 31.89], [-10.02, 6.78, 29.89], [-7.9, 2.92, 29.93], [-8.95, 3.74, 27.97], [-9.02, 6.07, 27.83], [-10.36, 6.99, 25.98], [-7.99, 3.0, 25.91]], "relaxed_positions_A": [[-4.34, 1.82, 6.67], [-6.51, 8.51, 6.71], [-6.52, 3.74, 7.05], [-4.34, 5.84, 7.05], [-6.52, 3.88, 9.96], [-4.34, 1.23, 10.07], [-4.35, 5.98, 10.05], [-6.52, 8.02, 10.25], [-4.34, 6.0, 13.11], [-6.52, 3.34, 13.31], [-6.52, 8.03, 13.31], [-4.34, 0.69, 13.51], [-6.52, 8.01, 16.29], [-4.34, 5.35, 16.49], [-4.34, 0.67, 16.49], [-6.52, 2.7, 16.69], [-4.33, 0.67, 19.44], [-6.56, 7.37, 19.49], [-6.52, 2.67, 19.64], [-4.32, 4.75, 19.78], [-6.4, 2.65, 22.61], [-8.62, 0.06, 22.88], [-8.56, 4.63, 22.83], [-6.57, 6.71, 22.59], [-13.03, 1.82, 6.67], [-2.17, 8.51, 6.71], [-2.17, 3.74, 7.05], [-0.0, 5.84, 7.05], [-2.17, 3.88, 9.96], [-13.03, 1.23, 10.07], [-0.0, 5.98, 10.05], [-2.17, 8.02, 10.25], [0.0, 6.0, 13.11], [-2.17, 3.34, 13.31], [-2.17, 8.03, 13.31], [0.0, 0.69, 13.51], [-2.17, 8.01, 16.29], [0.0, 5.35, 16.49], [0.0, 0.67, 16.49], [-2.17, 2.7, 16.69], [-13.02, 0.65, 19.52], [-2.18, 7.44, 19.76], [-2.14, 2.71, 19.68], [-0.01, 4.81, 20.12], [-2.25, 2.7, 22.56], [-4.39, 0.0, 22.76], [-4.45, 4.78, 22.65], [-2.38, 6.6, 23.73], [-8.68, 1.82, 6.67], [-10.85, 8.51, 6.71], [-10.86, 3.74, 7.05], [-8.69, 5.84, 7.05], [-10.86, 3.88, 9.96], [-8.69, 1.23, 10.07], [-8.69, 5.98, 10.05], [-10.86, 8.02, 10.25], [-8.69, 6.0, 13.11], [-10.86, 3.34, 13.31], [-10.86, 8.03, 13.31], [-8.69, 0.69, 13.51], [-10.86, 8.01, 16.29], [-8.69, 5.35, 16.49], [-8.69, 0.67, 16.49], [-10.86, 2.7, 16.69], [-8.71, 0.68, 19.48], [-10.81, 7.4, 19.82], [-10.9, 2.7, 19.77], [-8.71, 4.67, 19.9], [-10.91, 2.73, 22.76], [-12.95, 0.07, 23.35], [-0.09, 4.63, 23.13], [-10.58, 6.65, 23.33], [-11.44, 0.77, 43.08], [-11.29, 2.99, 43.7], [-12.21, 3.67, 41.62], [-10.06, 9.14, 41.52], [-11.14, 0.55, 39.58], [-11.17, 2.9, 39.62], [-12.22, 3.67, 37.67], [-10.06, 9.13, 37.67], [-11.13, 0.54, 35.73], [-11.15, 2.88, 35.73], [-12.22, 3.67, 33.79], [-10.06, 9.13, 33.79], [-11.13, 0.54, 31.85], [-11.15, 2.88, 31.85], [-12.23, 3.69, 29.97], [-10.06, 9.12, 29.92], [-11.11, 0.5, 27.97], [-11.08, 2.83, 28.11], [-12.45, 3.81, 26.61], [-10.25, 9.29, 25.87], [-4.92, 0.77, 43.08], [-4.77, 2.99, 43.7], [-5.7, 3.67, 41.62], [-3.55, 9.14, 41.52], [-4.63, 0.55, 39.58], [-4.65, 2.9, 39.62], [-5.7, 3.67, 37.67], [-3.55, 9.13, 37.67], [-4.62, 0.54, 35.73], [-4.63, 2.88, 35.73], [-5.7, 3.67, 33.79], [-3.55, 9.13, 33.79], [-4.62, 0.54, 31.85], [-4.63, 2.88, 31.85], [-5.7, 3.69, 29.94], [-3.56, 9.13, 29.92], [-4.62, 0.52, 27.96], [-4.61, 2.86, 28.02], [-5.95, 3.87, 26.46], [-3.68, 9.25, 25.93], [-0.58, 7.02, 43.08], [-0.43, 9.24, 43.7], [-1.35, 0.54, 41.62], [-12.24, 6.02, 41.52], [-0.28, 6.81, 39.58], [-0.31, 9.15, 39.62], [-1.36, 0.54, 37.67], [-12.24, 6.01, 37.67], [-0.27, 6.79, 35.73], [-0.29, 9.13, 35.73], [-1.36, 0.54, 33.79], [-12.24, 6.01, 33.79], [-0.27, 6.79, 31.85], [-0.29, 9.13, 31.85], [-1.37, 0.54, 29.94], [-12.23, 6.02, 29.91], [-0.33, 6.73, 27.97], [-0.28, 9.1, 28.01], [-1.68, 0.77, 26.52], [-12.44, 5.99, 25.95], [-7.1, 7.02, 43.08], [-6.94, 9.24, 43.7], [-7.87, 0.54, 41.62], [-5.72, 6.02, 41.52], [-6.8, 6.81, 39.58], [-6.82, 9.15, 39.62], [-7.87, 0.54, 37.67], [-5.72, 6.01, 37.67], [-6.79, 6.79, 35.73], [-6.81, 9.13, 35.73], [-7.87, 0.54, 33.79], [-5.72, 6.01, 33.79], [-6.79, 6.79, 31.85], [-6.81, 9.13, 31.85], [-7.88, 0.55, 29.93], [-5.76, 6.03, 29.89], [-6.77, 6.74, 27.85], [-6.82, 9.11, 27.97], [-8.22, 0.79, 26.46], [-5.75, 6.04, 25.83], [-2.75, 3.89, 43.08], [-2.6, 6.11, 43.7], [-3.53, 6.8, 41.62], [-1.38, 2.89, 41.52], [-2.46, 3.68, 39.58], [-2.48, 6.03, 39.62], [-3.53, 6.79, 37.67], [-1.38, 2.88, 37.67], [-2.44, 3.67, 35.73], [-2.46, 6.01, 35.73], [-3.53, 6.79, 33.79], [-1.38, 2.88, 33.79], [-2.44, 3.67, 31.85], [-2.46, 6.01, 31.85], [-3.56, 6.79, 29.91], [-1.39, 2.89, 29.9], [-2.43, 3.71, 27.93], [-2.52, 6.04, 27.94], [-3.55, 6.9, 25.98], [-1.42, 2.98, 25.89], [-9.27, 3.89, 43.08], [-9.12, 6.11, 43.7], [-10.04, 6.8, 41.62], [-7.89, 2.89, 41.52], [-8.97, 3.68, 39.58], [-9.0, 6.03, 39.62], [-10.05, 6.79, 37.67], [-7.89, 2.88, 37.67], [-8.96, 3.67, 35.73], [-8.98, 6.01, 35.73], [-10.05, 6.79, 33.79], [-7.89, 2.88, 33.79], [-8.96, 3.67, 31.85], [-8.98, 6.01, 31.85], [-10.01, 6.77, 29.85], [-7.89, 2.91, 29.89], [-8.93, 3.73, 27.92], [-9.02, 6.07, 27.8], [-10.33, 6.94, 25.92], [-8.01, 3.01, 25.84]], "largest_force_eV_per_A": 0.059}, "run_times": ["structure search with the learned potential PET-MAD and D3 (192 atoms): 393 s on 16 vCPUs (AMD EPYC).", "r²SCAN+rVV10 potentials and edges of a bulk crystal in our DFT code, 2 runs (2 to 4 atoms): 3 to 5 s each on 16 vCPUs (AMD EPYC).", "HSE06 band edges of a bulk crystal in our DFT code (4 atoms): 32 s on 16 vCPUs (AMD EPYC).", "HSE06 band edges of a bulk crystal in our DFT code (2 atoms): 8 s on 16 vCPUs (Intel Xeon).", "r²SCAN+rVV10 relaxation of a slab in our DFT code, 3 runs (72 to 192 atoms): 64 to 851 s each on 16 vCPUs (Intel Xeon).", "r²SCAN+rVV10 single point of a slab in our DFT code, 3 runs (72 to 192 atoms): 52 to 250 s each on 16 vCPUs (Intel Xeon)."]}